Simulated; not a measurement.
{"material": "Pnnm Bi₂O₂S(021) on P6₃mc MgTe(10-10)", "family": "junctions of semiconductors and insulators", "design": {"substrate": "MgTe", "film": "Bi2O2S", "fit": 1}, "method": "One abrupt interface between two stoichiometric slabs in vacuum, at 0 K, with the film strained to the substrate. Indices are on the axes of each space group's standard setting. Each crystal was relaxed beforehand in r²SCAN+rVV10 in VASP. The learned potential PET-MAD ranked its faces and endings, and with D3 chose the arrangement, and but for magnetic metals and some other magnets set the film's thinning and inner displacements and each slab's far face, which DFT holds as they are. r²SCAN+rVV10 in our DFT code (PAW, 480 eV, dipole correction) relaxed up to 6 Å on each side of the interface, and the same atoms of each slab alone, for up to three pairs of endings. The values are those of the pair with the highest work of separation less the cost of its two cuts, which is the potential's less what the bare slabs gain in DFT. Band edges are those of the unstrained bulk crystals in HSE06, plus any spin–orbit shift, lined up by the atoms' potentials in each slab's middle, and followed to the interface along any field there. The spin–orbit shifts of Bi₂O₂S are HSE06's own, on that build. They're how far the whole zone's edges move, against the mean potential, when the coupling is turned on. The spin–orbit shifts of MgTe are from r²SCAN in VASP.", "check_against_measurements": {"summary": "The valence offsets were compared with published measurements on 103 pairs, whatever face was measured, and the conduction offsets on 40, many of them derived from measured gaps. They were 0.91 and 0.93 eV off (root mean square). Half of the valence offsets were within 0.38 eV, but 19 missed by over 1 eV, and the worst by 3.9 eV. Sorted afterwards, those with a face that is said to be made neutral by a partly filled plane, or with a warning of a field, did no better than predicting no change, and those with a gap of over 6 eV were about 1.2 eV off. The work and the dipole are unchecked. About a fifth of the library was added after this comparison: most of its magnets, ordered alloys and semimetals, every crystal of over 24 atoms, and those with Pr, Nd or a noble gas.", "properties": {"valence offset": {"bar": "missed, with a mean error in a change of 0.92 eV, against a bar of 0.35 and 1.76 for predicting no change", "least_change_taken_as_resolved": "0.95 eV"}, "conduction offset": {"bar": "missed, with a mean error in a change of 0.70 eV, against a bar of 0.35 and 1.42 for predicting no change", "least_change_taken_as_resolved": "0.95 eV"}}}, "warnings": ["Nothing tests how far the two crystals would react in time, or whether this interface could be grown. Other faces, endings or oxygen contents can give very different values."], "caution": "Some of these results are doubtful; see the notes after them.", "substrate": {"formula": "MgTe", "space_group": "P6_3mc", "lattice_lengths_A": [4.554, 4.554, 7.436], "face": "(10-10)", "cells_in_the_ending": 1, "outer_planes_before_relaxing": "MgTe, MgTe at 1.3 Å", "on_the_relaxed_bare_face": "each element's outermost atom lies at a depth of 0.0 Å for Te and 0.9 Å for Mg", "hse06_gap_eV": 3.11, "r2scan_rvv10_gap_without_spin_orbit_coupling_eV": 3.15, "spin_orbit_coupling_included": true, "bare_ionisation_energy_eV": 6.28, "bare_electron_affinity_eV": 3.17}, "film": {"formula": "Bi2O2S", "space_group": "Pnnm", "lattice_lengths_A": [3.871, 11.922, 3.836], "face": "(021)", "cells_in_the_ending": 1, "outer_planes_before_relaxing": "Bi, O₂S at 0.7 Å, Bi₂ at 1.5 Å, O₂S at 2.3 Å (the cut goes through a plane of Bi₂, and leaves it partly filled, with Bi)", "on_the_relaxed_bare_face": "each element's outermost atom lies at a depth of 0.0 Å for Bi, 0.4 Å for O and 0.7 Å for S", "note": "The lattice lengths are the unstrained crystal's, and the bare levels the strained film's.", "hse06_gap_eV": 1.23, "r2scan_rvv10_gap_without_spin_orbit_coupling_eV": 1.17, "spin_orbit_coupling_included": true, "bare_ionisation_energy_eV": 5.47, "bare_electron_affinity_eV": 4.25}, "fit": "2 cells of Bi₂O₂S(021) on 3 of MgTe(10-10), with [100] along [0001], in 101.6 Å² and 200 atoms; the film is strained by −3.6% and −3.9% in the plane and +4.9% along its normal", "values": {"valence_offset_eV": -0.21, "conduction_offset_eV": -2.1, "work_of_separation_J_per_m2": 0.61, "shortest_distance_across_A": 1.94, "interface_dipole_eV": -1.02, "alignment": "staggered (type II), with the lower conduction edge in Bi₂O₂S and the higher valence edge in MgTe"}, "standard_errors": {}, "definitions": {"valence_offset_eV": "The film's valence edge less the substrate's.", "conduction_offset_eV": "The film's conduction edge less the substrate's.", "work_of_separation_J_per_m2": "The energy to part the interface into two relaxed slabs, with the film still strained.", "shortest_distance_across_A": "The shortest distance between an atom of the substrate and one of the film.", "interface_dipole_eV": "How far joining raises the film's levels against the substrate's, from where a common vacuum level puts them."}, "search": ["the learned potential PET-MAD, with D3's dispersion, relaxed 32 placings, and has a work of separation of 0.63 J/m² for this one", "MgTe ends, before relaxing and in one cell of its face, in MgTe, MgTe at 1.3 Å", "Bi₂O₂S ends, before relaxing and in one cell of its face, in Bi, O₂S at 0.7 Å, Bi₂ at 1.5 Å, O₂S at 2.3 Å (the cut goes through a plane of Bi₂, and leaves it partly filled, with Bi)"], "other_endings": [], "bonding": "shortest distance across 1.94 Å (O–Mg, the film's atom first); contacts within 1.17 times their covalent radii and 0.7 Å of both atoms' shortest: O–Mg 2.0 per nm² at 1.94–1.96 Å, S–Mg 1.0 per nm² at 2.45 Å, Bi–Te 2.0 per nm² at 3.00–3.18 Å", "structure": {"cell_A": [[0.0, 7.436, 0.0], [-13.663, 0.0, 0.0], [0.0, 0.0, 56.0]], "symbols": "Mg Te Mg Te Mg Te Mg Te Mg Te Mg Te Mg Te Mg Te Mg Te Mg Te Mg Te Mg Te Mg Te Mg Te Mg Te Mg Te Mg Te Mg Te Mg Te Mg Te Mg Te Mg Te Mg Te Mg Te Mg Te Mg Te Mg Te Mg Te Mg Te Mg Te Bi O S O Bi Bi O S O Bi Bi O S O Bi Bi O S O Bi Bi O S O Bi Bi O S O Bi Bi O S O Bi Bi O S O Bi Bi O S O Bi Bi O S O Bi Bi O S O Bi Bi O S O Bi Bi O S O Bi Bi O S O Bi Bi O S O Bi Bi O S O Bi Bi O S O Bi Bi O S O Bi Bi O S O Bi Bi O S O Bi Bi O S O Bi Bi O S O Bi Bi O S O Bi Bi O S O Bi Bi O S O Bi Bi O S O Bi Bi O S O Bi Bi O S O Bi", "substrate_atoms": 60, "positions_from_the_learned_potential_A": [[-4.55, 6.94, 7.53], [-4.56, 4.42, 6.67], [-6.83, 3.75, 8.09], [-6.83, 0.88, 8.23], [-6.83, 7.42, 10.89], [-6.83, 4.64, 10.8], [-9.11, 3.74, 12.14], [-9.11, 0.95, 12.14], [-4.55, 0.02, 14.77], [-4.55, 4.66, 14.77], [-6.83, 3.74, 16.09], [-6.83, 0.95, 16.09], [-6.83, 0.02, 18.72], [-6.83, 4.66, 18.72], [-9.11, 3.75, 19.98], [-9.13, 0.98, 19.91], [-4.37, 7.43, 22.65], [-4.26, 4.64, 22.86], [-6.57, 3.63, 24.01], [-6.78, 0.91, 23.61], [-13.66, 6.94, 7.53], [-0.0, 4.42, 6.67], [-2.28, 3.75, 8.09], [-2.27, 0.88, 8.23], [-2.28, 7.42, 10.89], [-2.28, 4.64, 10.8], [-4.55, 3.74, 12.14], [-4.55, 0.95, 12.14], [-0.0, 0.02, 14.77], [-0.0, 4.66, 14.77], [-2.28, 3.74, 16.09], [-2.28, 0.95, 16.09], [-2.28, 0.02, 18.72], [-2.28, 4.66, 18.72], [-4.53, 3.77, 20.17], [-4.54, 0.96, 20.01], [-0.28, 0.05, 22.62], [-13.5, 4.74, 22.65], [-1.85, 3.71, 24.24], [-2.33, 0.98, 24.21], [-9.11, 6.94, 7.53], [-9.11, 4.42, 6.67], [-11.39, 3.75, 8.09], [-11.38, 0.88, 8.23], [-11.39, 7.42, 10.89], [-11.39, 4.64, 10.8], [-13.66, 3.74, 12.14], [-13.66, 0.95, 12.14], [-9.11, 0.02, 14.77], [-9.11, 4.66, 14.77], [-11.39, 3.74, 16.09], [-11.39, 0.95, 16.09], [-11.39, 0.02, 18.72], [-11.39, 4.66, 18.72], [-0.0, 3.75, 20.05], [-0.02, 0.97, 19.99], [-9.05, 7.41, 22.46], [-8.88, 4.66, 22.58], [-11.18, 3.78, 23.86], [-11.48, 1.01, 23.55], [-5.2, 3.64, 49.33], [-6.51, 5.51, 48.87], [-3.25, 5.5, 48.66], [-13.29, 5.34, 48.74], [-0.65, 7.11, 48.03], [-11.16, 5.35, 47.66], [-12.33, 7.22, 47.04], [-9.04, 3.56, 46.9], [-5.53, 3.65, 47.19], [-6.79, 5.52, 46.75], [-3.53, 3.73, 46.0], [-4.64, 5.56, 45.34], [-1.1, 5.49, 45.51], [-11.36, 5.35, 45.45], [-12.47, 7.18, 44.75], [-9.22, 5.3, 44.29], [-10.47, 7.16, 43.65], [-7.02, 3.58, 43.69], [-3.58, 3.73, 43.72], [-4.71, 5.64, 43.07], [-1.49, 3.78, 42.61], [-2.63, 5.59, 41.96], [-12.85, 5.44, 42.0], [-9.41, 5.3, 42.04], [-10.56, 7.12, 41.38], [-7.33, 5.27, 40.93], [-8.47, 7.16, 40.27], [-5.02, 3.58, 40.31], [-1.58, 3.73, 40.34], [-2.71, 5.64, 39.68], [-13.16, 3.78, 39.23], [-0.63, 5.59, 38.58], [-10.85, 5.44, 38.61], [-7.41, 5.3, 38.65], [-8.55, 7.12, 38.0], [-5.33, 5.27, 37.54], [-6.46, 7.16, 36.89], [-3.02, 3.58, 36.92], [-13.24, 3.73, 36.96], [-0.71, 5.64, 36.3], [-11.16, 3.78, 35.85], [-12.29, 5.59, 35.19], [-8.85, 5.44, 35.23], [-5.41, 5.3, 35.27], [-6.55, 7.12, 34.62], [-3.33, 5.27, 34.16], [-4.46, 7.16, 33.51], [-1.02, 3.58, 33.54], [-11.24, 3.73, 33.57], [-12.38, 5.64, 32.92], [-9.15, 3.78, 32.46], [-10.31, 5.59, 31.81], [-6.89, 5.45, 31.82], [-3.4, 5.35, 31.88], [-4.58, 7.2, 31.24], [-1.38, 5.35, 30.73], [-2.5, 7.23, 30.03], [-12.7, 3.64, 30.22], [-9.25, 3.72, 30.23], [-10.54, 5.6, 29.59], [-7.27, 3.71, 29.31], [-8.33, 5.31, 28.23], [-4.87, 5.5, 28.62], [-1.52, 5.32, 28.43], [-2.9, 7.3, 27.87], [-13.44, 5.0, 27.16], [-0.21, 6.79, 26.22], [-10.73, 3.8, 26.27], [-7.29, 3.75, 25.83], [-8.55, 5.51, 26.11], [-5.2, 7.36, 49.33], [-6.51, 1.79, 48.87], [-3.25, 1.78, 48.66], [-13.29, 1.62, 48.74], [-0.65, 3.39, 48.03], [-11.16, 1.64, 47.66], [-12.33, 3.5, 47.04], [-9.04, 7.28, 46.9], [-5.53, 7.37, 47.19], [-6.79, 1.8, 46.75], [-3.53, 0.01, 46.0], [-4.64, 1.84, 45.34], [-1.1, 1.77, 45.51], [-11.36, 1.63, 45.45], [-12.47, 3.47, 44.75], [-9.22, 1.58, 44.29], [-10.47, 3.44, 43.65], [-7.02, 7.3, 43.69], [-3.58, 0.02, 43.72], [-4.71, 1.92, 43.07], [-1.49, 0.06, 42.61], [-2.63, 1.87, 41.96], [-12.85, 1.73, 42.0], [-9.41, 1.59, 42.04], [-10.56, 3.4, 41.38], [-7.33, 1.55, 40.93], [-8.47, 3.44, 40.27], [-5.02, 7.3, 40.31], [-1.58, 0.02, 40.34], [-2.71, 1.92, 39.68], [-13.16, 0.06, 39.23], [-0.63, 1.87, 38.58], [-10.85, 1.73, 38.61], [-7.41, 1.59, 38.65], [-8.55, 3.4, 38.0], [-5.33, 1.55, 37.54], [-6.46, 3.44, 36.89], [-3.02, 7.3, 36.92], [-13.24, 0.02, 36.96], [-0.71, 1.92, 36.3], [-11.16, 0.06, 35.85], [-12.29, 1.87, 35.19], [-8.85, 1.73, 35.23], [-5.41, 1.59, 35.27], [-6.55, 3.4, 34.62], [-3.33, 1.55, 34.16], [-4.46, 3.44, 33.51], [-1.02, 7.3, 33.54], [-11.24, 0.02, 33.57], [-12.38, 1.92, 32.92], [-9.15, 0.06, 32.46], [-10.31, 1.85, 31.81], [-6.9, 1.76, 31.79], [-3.39, 1.62, 31.87], [-4.53, 3.45, 31.27], [-1.31, 1.66, 30.53], [-2.52, 3.53, 30.08], [-12.63, 7.36, 30.22], [-9.29, 7.41, 30.13], [-10.56, 1.78, 29.58], [-7.14, 7.4, 28.87], [-8.25, 2.02, 28.29], [-4.85, 1.62, 28.61], [-1.55, 1.72, 28.32], [-2.82, 3.5, 27.83], [-12.78, 1.11, 26.25], [-1.24, 3.95, 26.06], [-10.68, 0.02, 27.17], [-7.4, 7.4, 26.77], [-8.51, 1.8, 26.14]], "relaxed_positions_A": [[-4.55, 6.94, 7.53], [-4.56, 4.42, 6.67], [-6.83, 3.75, 8.09], [-6.83, 0.88, 8.23], [-6.83, 7.42, 10.89], [-6.83, 4.64, 10.8], [-9.11, 3.74, 12.14], [-9.11, 0.95, 12.14], [-4.55, 0.02, 14.77], [-4.55, 4.66, 14.77], [-6.83, 3.74, 16.09], [-6.83, 0.95, 16.09], [-6.83, 0.02, 18.72], [-6.83, 4.66, 18.72], [-9.1, 3.76, 19.98], [-9.13, 0.99, 19.93], [-4.36, 7.45, 22.66], [-4.24, 4.66, 22.89], [-6.56, 3.64, 24.05], [-6.77, 0.91, 23.63], [-13.66, 6.94, 7.53], [-0.0, 4.42, 6.67], [-2.28, 3.75, 8.09], [-2.27, 0.88, 8.23], [-2.28, 7.42, 10.89], [-2.28, 4.64, 10.8], [-4.55, 3.74, 12.14], [-4.55, 0.95, 12.14], [0.0, 0.02, 14.77], [0.0, 4.66, 14.77], [-2.28, 3.74, 16.09], [-2.28, 0.95, 16.09], [-2.28, 0.02, 18.72], [-2.28, 4.66, 18.72], [-4.53, 3.77, 20.17], [-4.54, 0.96, 20.03], [-0.28, 0.07, 22.62], [-13.48, 4.76, 22.65], [-1.83, 3.74, 24.25], [-2.31, 1.0, 24.24], [-9.11, 6.94, 7.53], [-9.11, 4.42, 6.67], [-11.39, 3.75, 8.09], [-11.38, 0.88, 8.23], [-11.39, 7.42, 10.89], [-11.39, 4.64, 10.8], [-13.66, 3.74, 12.14], [-13.66, 0.95, 12.14], [-9.11, 0.02, 14.77], [-9.11, 4.66, 14.77], [-11.39, 3.74, 16.09], [-11.39, 0.95, 16.09], [-11.39, 0.02, 18.72], [-11.39, 4.66, 18.72], [-0.0, 3.75, 20.04], [-0.03, 0.96, 20.0], [-9.05, 7.41, 22.46], [-8.87, 4.66, 22.61], [-11.19, 3.79, 23.88], [-11.48, 1.01, 23.59], [-5.21, 3.64, 49.33], [-6.52, 5.51, 48.87], [-3.26, 5.49, 48.66], [-13.31, 5.34, 48.74], [-0.67, 7.11, 48.03], [-11.17, 5.35, 47.66], [-12.35, 7.21, 47.04], [-9.06, 3.56, 46.9], [-5.55, 3.65, 47.19], [-6.81, 5.52, 46.75], [-3.55, 3.72, 46.0], [-4.66, 5.56, 45.34], [-1.12, 5.49, 45.51], [-11.38, 5.35, 45.46], [-12.48, 7.18, 44.75], [-9.23, 5.3, 44.29], [-10.48, 7.16, 43.65], [-7.04, 3.58, 43.69], [-3.59, 3.73, 43.72], [-4.73, 5.64, 43.07], [-1.51, 3.78, 42.61], [-2.65, 5.59, 41.96], [-12.87, 5.44, 42.0], [-9.43, 5.3, 42.04], [-10.57, 7.12, 41.39], [-7.35, 5.27, 40.93], [-8.48, 7.16, 40.27], [-5.04, 3.58, 40.31], [-1.59, 3.73, 40.34], [-2.73, 5.64, 39.68], [-13.17, 3.78, 39.23], [-0.64, 5.59, 38.58], [-10.87, 5.44, 38.61], [-7.43, 5.3, 38.65], [-8.57, 7.12, 38.0], [-5.35, 5.27, 37.55], [-6.48, 7.16, 36.89], [-3.04, 3.58, 36.92], [-13.26, 3.73, 36.96], [-0.73, 5.64, 36.3], [-11.17, 3.78, 35.85], [-12.31, 5.59, 35.19], [-8.87, 5.44, 35.23], [-5.43, 5.3, 35.27], [-6.57, 7.12, 34.62], [-3.35, 5.27, 34.16], [-4.48, 7.16, 33.51], [-1.04, 3.58, 33.54], [-11.26, 3.73, 33.57], [-12.39, 5.64, 32.92], [-9.17, 3.78, 32.46], [-10.31, 5.58, 31.81], [-6.88, 5.44, 31.83], [-3.41, 5.35, 31.88], [-4.6, 7.2, 31.25], [-1.41, 5.35, 30.7], [-2.5, 7.23, 30.01], [-12.69, 3.63, 30.23], [-9.24, 3.71, 30.24], [-10.54, 5.6, 29.59], [-7.3, 3.71, 29.29], [-8.34, 5.32, 28.24], [-4.85, 5.49, 28.59], [-1.53, 5.31, 28.44], [-2.92, 7.3, 27.85], [-13.42, 5.03, 27.18], [-0.24, 6.81, 26.25], [-10.76, 3.79, 26.29], [-7.31, 3.74, 25.86], [-8.57, 5.5, 26.11], [-5.21, 7.36, 49.33], [-6.52, 1.79, 48.87], [-3.26, 1.78, 48.66], [-13.31, 1.62, 48.74], [-0.67, 3.39, 48.03], [-11.17, 1.63, 47.66], [-12.35, 3.5, 47.04], [-9.06, 7.28, 46.9], [-5.55, 7.37, 47.19], [-6.81, 1.8, 46.75], [-3.55, 0.01, 46.0], [-4.66, 1.84, 45.34], [-1.12, 1.77, 45.51], [-11.38, 1.63, 45.46], [-12.48, 3.47, 44.75], [-9.23, 1.58, 44.29], [-10.48, 3.44, 43.65], [-7.04, 7.3, 43.69], [-3.59, 0.01, 43.72], [-4.73, 1.92, 43.07], [-1.51, 0.06, 42.61], [-2.65, 1.87, 41.96], [-12.87, 1.72, 42.0], [-9.43, 1.58, 42.04], [-10.57, 3.4, 41.39], [-7.35, 1.55, 40.93], [-8.48, 3.44, 40.27], [-5.04, 7.3, 40.31], [-1.59, 0.01, 40.34], [-2.73, 1.92, 39.68], [-13.17, 0.06, 39.23], [-0.64, 1.87, 38.58], [-10.87, 1.72, 38.61], [-7.43, 1.58, 38.65], [-8.57, 3.4, 38.0], [-5.35, 1.55, 37.55], [-6.48, 3.44, 36.89], [-3.04, 7.3, 36.92], [-13.26, 0.01, 36.96], [-0.73, 1.92, 36.3], [-11.17, 0.06, 35.85], [-12.31, 1.87, 35.19], [-8.87, 1.72, 35.23], [-5.43, 1.58, 35.27], [-6.57, 3.4, 34.62], [-3.35, 1.55, 34.16], [-4.48, 3.44, 33.51], [-1.04, 7.3, 33.54], [-11.26, 0.01, 33.57], [-12.39, 1.92, 32.92], [-9.17, 0.06, 32.46], [-10.31, 1.85, 31.81], [-6.89, 1.75, 31.81], [-3.4, 1.62, 31.88], [-4.55, 3.44, 31.27], [-1.32, 1.66, 30.52], [-2.53, 3.53, 30.06], [-12.62, 7.36, 30.22], [-9.3, 7.4, 30.14], [-10.57, 1.77, 29.58], [-7.15, 7.41, 28.85], [-8.24, 2.01, 28.29], [-4.84, 1.62, 28.6], [-1.54, 1.72, 28.32], [-2.81, 3.5, 27.81], [-12.83, 1.14, 26.27], [-1.19, 3.96, 26.08], [-10.69, 0.02, 27.16], [-7.39, 7.39, 26.76], [-8.53, 1.79, 26.13]], "largest_force_eV_per_A": 0.057}, "notes_on_the_results": {"warnings": ["Bi₂O₂S's bare levels, and so the dipole, are those of its partly filled plane, and may be far from a real surface's. So may the line-up, where the crystals hardly bond.", "The joined cell has rearranged, moving an atom of Bi in Bi₂O₂S by 1.2 Å, and another search could end elsewhere.", "The crystals have begun to react or mix, and the values include that. These atoms have lost at least half of their shortest bonds to their own crystal, and are bonded to the other: 1 Bi of Bi₂O₂S (from O to Te).", "The comparison with measurements had no search of the whole zone, and took every spin–orbit shift from r²SCAN, so it doesn't test how the edges of Bi₂O₂S are found here."]}, "run_times": ["structure search with the learned potential PET-MAD and D3 (200 atoms): 494 s on 16 vCPUs (AMD EPYC).", "r²SCAN+rVV10 potentials and edges of a bulk crystal in our DFT code, 2 runs (4 to 10 atoms): 5 to 13 s each on 16 vCPUs (AMD EPYC).", "HSE06 band edges of a bulk crystal in our DFT code, 2 runs (4 to 10 atoms): 11 to 12 s each on 16 vCPUs (AMD EPYC).", "r²SCAN+rVV10 relaxation of a slab in our DFT code, 3 runs (60 to 200 atoms): 22 to 281 s each on 16 vCPUs (AMD EPYC, Intel Xeon).", "r²SCAN+rVV10 single point of a slab in our DFT code, 3 runs (60 to 200 atoms): 35 to 332 s each on 16 vCPUs (AMD EPYC, Intel Xeon).", "HSE06 band edges of MgTe, at listed points and over the zone, in our DFT code (4 atoms): 7 s on 16 vCPUs (Intel Xeon).", "HSE06 band edges of Bi₂O₂S, at listed points and over the zone, in our DFT code (10 atoms): 16 s on 16 vCPUs (AMD EPYC).", "HSE06 band edges of Bi₂O₂S over the zone, without and with spin–orbit coupling, each started from r²SCAN, in our DFT code (10 atoms): 203 s on 16 vCPUs (Intel Xeon)."]}